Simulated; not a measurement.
{"reaction": "Ti(CH3)Cl3 + SiH2 → Ti(SiH2CH3)Cl3", "what": "Insertion in the gas: SiH2 inserts into the Ti–CH3 bond.", "about": "One reaction of two uncharged molecules in the gas. The first is a precursor for atomic layer or chemical vapour deposition, a fragment of one or the product of its earlier exchanges, and the other a co-reactant, etchant, by-product or radical that it may meet. Such reactions run where doses overlap, and are only analogues of those on a surface. The reaction was listed by rule, so the same pair may react faster in another way, and its molecules may never have been made. Each is taken as a monomer, though some, such as BH3 and many of Al's, dimerise. Formulas show which atoms are joined, and no multiple bonds.", "method": {"program": "PySCF 2.15.1, in Gaussian basis sets with density fitting. Elements beyond Kr have scalar-relativistic core potentials, and lighter ones no relativity.", "search": "The learned potential OrbMol-v2 searched each molecule's shapes, conformers and spins. It sought the path from random guesses with the bonds half made, and by drawing the free molecules together, and followed each saddle down on both sides. Isomers of one complex are taken to interconvert freely.", "structures": "The lowest few forms of each molecule and the lowest path's saddles were relaxed in ωB97X-D3(BJ), in def2-TZVP with def2-SVP on C and H. So were that path's intermediates, and the reactants' complex and the deepest one where the potential binds them by over 34 kJ/mol, in one whole spin. That functional also gave the harmonic vibrations (by finite differences), the dipoles, the Mayer bond orders and the Hirshfeld charges, whose free atoms are spherical, spin-restricted Hartree–Fock ones.", "energies": "Single points on those structures in def2-TZVPD, with no counterpoise correction. ωB97M-V is the main method, and each molecule has the spin that is lowest in it. Open shells are unrestricted, and so is a singlet saddle, pair's complex or molecule with a partly filled d shell, where ωB97X-D3(BJ) finds that lower. Those states were tested for stability only in that functional, from which the others start. The d⁰ molecules of Cr, Ru and Os were tested too, unless a doubt says otherwise, but are taken as open shells only where all four functionals prefer that by 8 kJ/mol or more, since exact exchange favours it. Other singlet molecules are restricted and untested. r²SCAN has no exact exchange, and usually puts barriers too low. Spin–orbit coupling is left out, but for the levels of free O, OH and halogen atoms, which are from separate first-order PBE0 runs in our DFT code.", "CCSD(T)": "On restricted Hartree–Fock orbitals with a frozen core, in def2-TZVPP, plus MP2's change on going to def2-QZVPP. It isn't extrapolated to a complete basis. Transition metals' outer s and p shells, and the d shells of Ga to Br and In to I, are correlated in these valence bases with no counterpoise correction, which overbinds their saddles and complexes (by up to 26 kJ/mol, or 39%, in a few tests in MP2).", "thermal_terms": "Ideal gases at 1 bar, of rigid rotors with unscaled harmonic vibrations, each in one conformer. The entropy of modes under about 100 cm⁻¹ is damped by Grimme's formula. All the methods share these terms.", "rates": "Transition-state theory from the free reactants over each saddle, with Eckart's tunnelling. That is in series with their meeting, as hard spheres 5 Å across, and with the products' parting, by detailed balance with such a meeting (or for a single product, with its falling apart at kT/h). They're forward rates, in the limit of high pressure, with any complex in a steady state. An error of 10 kJ/mol changes one eightfold at 300 °C. The shared entropies' error can be tenfold too, and isn't in the spread."}, "known_errors": ["Against measurements on small molecules, ωB97M-V missed three of our five marks. Its reaction enthalpies are off by 7 kJ/mol on average (8%) in 27 cases with no transition metal, which passed, and by 20 (24%) in 14 with one, which missed. Its 16 rates of abstraction are off threefold on average, which passed. Its 12 other rates are off twentyfold, and their changes between like cases by 106%, which missed. The worst are its only two of transition metals: Ti(NMe2)4 with NH3 is ten million times too slow, for no known reason, and Fe(CO)4 with H2, which changes spin, 20,000 times too fast. Its 20 activation energies are off by 7 kJ/mol (42%), which missed. In that order CCSD(T), which lacks that Ti case, is off by 6%, 16%, elevenfold, eightfold and 21%. Four more cases have no calculated rate. Nearly all the rates are of silanes and germanes, and none is of Mo, W, Ru, Rh or Ir, nor of an exchange between centres, a silylation, an addition to an oxo or a transfer of O.", "In 47 random cases with a rate, most of them small, a separate search from other random starts gave one over ten times higher in 1 (2%), by 300,000 times, and over ten times lower in 2.", "DFT refines only the potential's lowest saddle for a stage, unless that fails. "], "molecules": {"Ti(CH3)Cl3": {"spin": "singlet", "reacting_bonds": ["Ti–C 2.01 Å, order 1.20"], "dipole_D": 1.74, "symmetry_number": 3}, "SiH2": {"spin": "singlet", "dipole_D": 0.27, "symmetry_number": 2}, "Ti(SiH2CH3)Cl3": {"spin": "singlet", "reacting_bonds": ["Ti–Si 2.51 Å, order 0.95", "Si–C 1.87 Å, order 1.12"], "dipole_D": 1.34, "symmetry_number": 1}}, "the_parted_bond_in_the_product": "Ti–C 3.60 Å, order 0.00", "reaction_enthalpy_at_298_K_kJ_mol": {"ωB97M-V": -225.2, "PW6B95-D3(BJ)": -234.1, "PBE0-D3(BJ)": -243.6, "r²SCAN-D4": -239.1, "CCSD(T)": -224.5, "range": "19.1 kJ/mol, 8% of their mean size", "signs": "agree"}, "of_which_zero_point_kJ_mol": 19.3, "reaction_entropy_at_298_K_J_mol_K": -148.0, "ωB97M-V_reaction_free_energy_at_1_bar_kJ_mol": {"100 °C": -169.1, "200 °C": -152.8, "300 °C": -136.4, "400 °C": -119.9}, "paths": [{"whole_spin": "singlet", "tries": 192, "path": "The lowest found. A lower one may exist.", "stages": [{"saddle_between": "the reactants' complex and the product, by descents in DFT", "imaginary_mode_cm-1": "60i", "enthalpy_over_the_free_reactants_at_298_K_kJ_mol": {"ωB97M-V": -4.1, "PW6B95-D3(BJ)": -9.6, "PBE0-D3(BJ)": -11.1, "r²SCAN-D4": -8.9, "CCSD(T)": -0.9, "range": "10.2 kJ/mol, of values near zero", "signs": "too near zero to tell"}, "of_which_zero_point_kJ_mol": 6.6, "entropy_at_298_K_J_mol_K": -137.0, "parting": ["Ti–C 2.03 Å, order 1.13"], "forming": ["Ti–Si 3.92 Å, order 0.03", "Si–C 2.84 Å, order 0.12"], "charge_on_the_first_reactants_atoms_e": 0.07, "structure_Å": "Ti 0.00 0.00 0.00; C -0.81 -0.23 -1.85; H -1.90 -0.38 -1.73; H -0.40 -1.12 -2.35; H -0.56 0.65 -2.47; Cl 0.20 2.13 0.31; Cl -1.38 -0.97 1.37; Cl 1.92 -1.00 -0.10; Si -2.57 1.97 -2.20; H -1.36 2.68 -2.79; H -2.92 1.31 -3.53"}]}], "rates": {"°C": [100, 200, 300, 400], "log10_rate_constant_cm3_per_molecule_and_s": {"ωB97M-V": [-13.1, -13.1, -13.1, -13.0], "PW6B95-D3(BJ)": [-12.3, -12.5, -12.6, -12.6], "PBE0-D3(BJ)": [-12.1, -12.3, -12.4, -12.5], "r²SCAN-D4": [-12.4, -12.6, -12.6, -12.7], "CCSD(T)": [-13.5, -13.4, -13.4, -13.3], "range": [1.4, 1.1, 1.0, 0.8]}, "ωB97M-V_log10_chance_per_collision": [-3.7, -3.8, -3.8, -3.8], "ωB97M-V_limited_at_300_°C_by": "a saddle", "ωB97M-V_tunnelling_factor_at_the_highest_saddle": [1.0, 1.0, 1.0, 1.0]}, "doubts": ["A single product has to lose its energy in collisions, so at a reactor's low pressure the rate can be far lower, or the product may fall apart in another way.", "Some of these results are doubtful; see the notes after them."], "notes_on_the_results": {"doubts": ["Its highest saddle lies below the free reactants in electronic energy, where transition-state theory overstates the rate. No barrier was sought on the way into the complex before it."]}, "run_times": ["search over shapes, conformers and spins, with the learned potential OrbMol-v2, 3 runs (3 to 11 atoms): 13 to 24 s each on 4 vCPUs (AMD EPYC, Intel Xeon).", "ωB97X-D3(BJ) relaxations and vibrations, and single points in four functionals, in PySCF, 2 runs (8 to 11 atoms): 237 to 383 s each on 8 vCPUs (AMD EPYC).", "ωB97X-D3(BJ) relaxations and vibrations, and single points in four functionals, in PySCF (3 atoms): 13 s on 4 vCPUs (AMD EPYC).", "search for a reaction's path, with the learned potential OrbMol-v2, 2 runs (11 atoms): 209 to 483 s each on 16 vCPUs (AMD EPYC).", "ωB97X-D3(BJ) saddle search and vibrations, and single points in four functionals, in PySCF (11 atoms): 870 s on 8 vCPUs (AMD EPYC).", "CCSD(T) in a triple-zeta basis, and MP2 in that and a quadruple-zeta one, in PySCF, 2 runs (11 atoms): 1,326 to 1,479 s each on 16 vCPUs (AMD EPYC).", "CCSD(T) in a triple-zeta basis, and MP2 in that and a quadruple-zeta one, in PySCF (8 atoms): 796 s on 8 vCPUs (AMD EPYC).", "CCSD(T) in a triple-zeta basis, and MP2 in that and a quadruple-zeta one, in PySCF (3 atoms): 7 s on 4 vCPUs (AMD EPYC)."]}